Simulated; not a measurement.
{"formula": "Ag2PO4", "space_group": "Fddd", "property": "orbital make-up of the electronic states", "method": {"name": "r²SCAN, with Löwdin's projections of the states", "program": "our DFT code", "known_error": "In our tests on 61 crystals, our DFT code and VASP agreed within 0.05 eV on a centre and 1 point on a share nine times in ten, but another choice of orbitals often changes a share by 10 to 60% of itself, and typically moves a centre by 0.1 eV, or by 0.3 for an early metal's d and 0.7 for a metal's p."}, "notes": ["Our DFT code projects the states on free atoms' orbitals, made orthogonal by Löwdin's method, and our own script averages over energy, so counts and shares are approximate.", "A shell's centre is the mean energy of the middle 80% of its filled states, over all its element's atoms, and its marks are the means around their 10% and 90% points. Its count includes its share of the bonds, so a formally empty shell has one too.", "What a shell has below the lowest energy that is counted, as in the 2s bands of N, O and F, is left out, so its count can be short.", "Energies are from the Fermi level, and states are counted down to −12 eV. A shell may have gaps between its marks, so its centre is a mean and needn't be a level. Weight in a distant band can pull a mark far out, and the centre too.", "Densities of states are of both spins, and are converged to about 5%, except beside narrow peaks and in dips. Those at the Fermi level are averaged over about 0.1 eV, so beside a steep edge they take in its tail.", "The rest of the states lies in shells that aren't named, such as most elements' outer s, or in no orbital, as between the atoms. Most metals' empty p shells aren't projected on, so their neighbours' counts and shares take in part of that weight.", "The remaining notes are on the crystal's structure and ground state.", "Without a U, r²SCAN can turn an insulating oxide or halide with moments into a metal.", "r²SCAN can give a metal moments that are too large, or that the real one lacks, and can choose the wrong order."], "structure": {"origin_choice": 2, "cell": {"a": 5.705, "b": 10.519, "c": 11.965}, "sites": [["Ag", "16f", 0.125, 0.4369, 0.125], ["P", "8a", 0.125, 0.125, 0.125], ["O", "32h", 0.0272, 0.2873, 0.4493]], "relaxed_in": "r²SCAN", "starting_structure": "a guess, made by putting other elements into another crystal's structure, and relaxing or resizing it with learned potentials"}, "values": {"filled_shells": {"Ag 4d": {"electrons_per_atom": 9.7, "centre_eV": -2.37, "lower_mark_eV": -4.5, "upper_mark_eV": -1.0}, "P 3p": {"electrons_per_atom": 1.1, "centre_eV": -6.03, "lower_mark_eV": -6.9, "upper_mark_eV": -2.6}, "O 2p": {"electrons_per_atom": 5.0, "centre_eV": -3.98, "lower_mark_eV": -7.1, "upper_mark_eV": -1.0}}, "states_at_the_fermi_level_per_eV_per_atom": 0.26, "mean_states_per_eV_per_atom_in_ranges_from_the_fermi_level": {"−1.5 to 0 eV": 0.72, "−0.3 to 0 eV": 0.45, "0 to 0.3 eV": 0.26, "0 to 1.5 eV": 0.095}, "shares_at_the_fermi_level_percent": {"Ag 4d": 51, "O 2p": 43, "P 3p": 1, "the rest": 5}, "states_at_the_fermi_level_per_eV_per_atom_of_its_element": {"Ag 4d": 0.47, "P 3p": 0.01, "O 2p": 0.19}}, "ground_state": {"method": "r²SCAN", "program": "our DFT code", "energy_above_hull_meV_per_atom": 0, "magnetic_order": "ferromagnetic"}, "notes_on_the_results": {"notes": ["Within 1.5 eV of the Fermi level the density of states, per eV and atom and averaged over about 0.1 eV, is highest (1.32) at the lower end of that range. Within 1.5 eV of the Fermi level it is lowest (0.000) at +1.45 eV."]}, "run_times": {"this_property": ["Our DFT code, r²SCAN single point with density of states (14 atoms, 8×8×8 k-mesh, 14×14×14 k-mesh for the density of states, spin-polarised): 60 s on 16 vCPUs (AMD EPYC)."]}}